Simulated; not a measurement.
{"material": "Pm-3m CoGa(110) on P4₂/mnm RuIn₃(101)", "family": "metals on semiconductors and insulators", "design": {"substrate": "RuIn3", "film": "CoGa", "fit": 1}, "method": "One abrupt interface between two stoichiometric slabs in vacuum, at 0 K, with the film strained to the substrate. Indices are on the axes of each space group's standard setting. Each crystal was relaxed beforehand in r²SCAN+rVV10 in VASP. The learned potential PET-MAD ranked its faces and endings, and with D3 chose the arrangement, and but for magnetic metals and some other magnets set the film's thinning and inner displacements and each slab's far face, which DFT holds as they are. r²SCAN+rVV10 in our DFT code (PAW, 480 eV, dipole correction) relaxed up to 6 Å on each side of the interface, and the same atoms of each slab alone, for up to three pairs of endings. The values are those of the pair with the highest work of separation less the cost of its two cuts, which is the potential's less what the bare slabs gain in DFT. Band edges are those of the unstrained bulk crystals in HSE06, plus any spin–orbit shift from r²SCAN in VASP, lined up by the atoms' potentials in each slab's middle, and followed to the interface along any field there.", "check_against_measurements": {"summary": "The barriers were compared with published measurements on 249 pairs, whatever face was measured and with a pair's two barriers related by its measured gap, and were 0.45 eV off for electrons and 0.53 for holes (root mean square), with the largest misses on wide gaps. Their differences between two substrates under one metal beat predicting none, though for electrons only narrowly without the gaps of over 5 eV, but those between two metals on one substrate didn't: they were 0.44 eV off against 0.38, though 70% of those measured at 0.2 eV or more had the right sign. The works were compared with those of 62 pairs, mostly from liquid drops on ceramics or glass and then raised by 28% (the median by which the solid metals' calculated surface energies exceed their liquids' measured surface tensions), and were 0.76 J/m² too high on average, most of all on nitrides, SiC and diamond, and their differences were worse than predicting none (1.04 against 0.54 J/m²). The dipole is unchecked. Where two metals' barriers were calculated to differ by 0.65 eV or more, the measured difference was typically a third of that, so a ranking of metals is the calculation's, and may not hold in real contacts. The 25 electron barriers that were calculated at 0.6 eV or less, with 1.5 eV or more for holes, were 0.5 eV too low on average. About a fifth of the library was added after this comparison: most of its magnets, ordered alloys and semimetals, every crystal of over 24 atoms, and those with Pr, Nd or a noble gas. Eleven electron barriers with those metals, seven of them Cr's, were then 0.77 eV off, or 0.43 without Cr on BN, which was 2.2 eV too low. Three more were stopped unfinished.", "properties": {"electron barrier": {"bar": "missed, with an error in a change of substrate of 0.63 eV, against a bar of 0.40 and 1.31 for predicting no change", "least_change_taken_as_resolved": "0.65 eV"}, "hole barrier": {"bar": "missed, with an error in a change of substrate of 0.80 eV, against a bar of 0.40 and 1.71 for predicting no change", "least_change_taken_as_resolved": "0.8 eV"}}, "failed": {"a barrier's change between two metals on one substrate": "an error of 0.44 eV, against a bar of 0.40 and 0.38 for predicting no change", "work of separation": "an error in a change of 1.04 J/m², against a bar of 0.45 and 0.54 for predicting no change"}}, "known_limit": "Against measurements of liquid metals on crystals with a gap, this method's works of separation did worse than predicting no change. They are those of ideal, clean faces, and can be many times the measured ones, above all on diamond, SiC and nitrides.", "warnings": ["CoGa is taken to have no magnetic order, and so has no spin here, whether or not r²SCAN would give it a moment.", "Nothing tests how far the two crystals would react in time, or whether this interface could be grown. Other faces, endings or oxygen contents can give very different values."], "caution": "Some of these results are doubtful; see the notes after them.", "substrate": {"formula": "RuIn3", "space_group": "P4_2/mnm", "lattice_lengths_A": [7.008, 7.008, 7.279], "face": "(101)", "cells_in_the_ending": 1, "outer_planes_before_relaxing": "In, In₂ at 0.4 Å, Ru₂ at 0.8 Å, In₂ at 2.0 Å (the cut goes through a plane of In₂, and leaves it partly filled, with In)", "on_the_relaxed_bare_face": "each element's outermost atom lies at a depth of 0.0 Å for In and 0.7 Å for Ru", "hse06_gap_eV": 0.56, "r2scan_rvv10_gap_without_spin_orbit_coupling_eV": 0.38, "spin_orbit_coupling_included": true, "bare_ionisation_energy_eV": 4.35, "bare_electron_affinity_eV": 3.79}, "film": {"formula": "CoGa", "space_group": "Pm-3m", "lattice_lengths_A": [2.836, 2.836, 2.836], "face": "(110)", "cells_in_the_ending": 1, "outer_planes_before_relaxing": "CoGa, CoGa at 2.0 Å", "on_the_relaxed_bare_face": "each element's outermost atom lies at a depth of 0.0 Å for Ga and 0.3 Å for Co", "note": "The lattice lengths are the unstrained crystal's, and the bare levels the strained film's.", "bare_work_function_eV": 4.99}, "fit": "6 cells of CoGa(110) on 1 of RuIn₃(101), with [1-12] along [010], in 70.8 Å² and 152 atoms; the film is strained by +2.9% and +0.9% in the plane and −1.2% along its normal", "values": {"electron_barrier_eV": 0.28, "hole_barrier_eV": 0.28, "work_of_separation_J_per_m2": 2.42, "shortest_distance_across_A": 2.43, "interface_dipole_eV": 0.93}, "standard_errors": {}, "definitions": {"electron_barrier_eV": "The substrate's conduction edge less the Fermi level.", "hole_barrier_eV": "The Fermi level less the substrate's valence edge.", "work_of_separation_J_per_m2": "The energy to part the interface into two relaxed slabs, with the film still strained.", "shortest_distance_across_A": "The shortest distance between an atom of the substrate and one of the film.", "interface_dipole_eV": "How far joining raises the film's levels against the substrate's, from where a common vacuum level puts them."}, "search": ["the learned potential PET-MAD, with D3's dispersion, relaxed 48 placings of 3 pairs of endings, and has a work of separation of 2.48 J/m² for this one", "RuIn₃ ends, before relaxing and in one cell of its face, in In, In₂ at 0.4 Å, Ru₂ at 0.8 Å, In₂ at 2.0 Å (the cut goes through a plane of In₂, and leaves it partly filled, with In)", "CoGa ends, before relaxing and in one cell of its face, in CoGa, CoGa at 2.0 Å"], "other_endings": ["in the same DFT with RuIn₃ ending in In, In₂ at 0.5 Å, Ru₂ at 1.7 Å, In₂ at 2.1 Å (the cut goes through a plane of In₂, and leaves it partly filled, with In), which ranks 0.17 J/m² behind: electron barrier 0.16 eV, hole barrier 0.40 eV, dipole +0.83 eV and work of separation 2.22 J/m², with a bare ionisation energy of 4.56 eV for RuIn₃ and Co–In nearest across (its joined cell's furthest atom, of In, moved 1.32 Å; less sure, for a field in a slab, states deep in a bare slab's gap and a rearranged joined cell)", "in the same DFT with RuIn₃ ending in In, In at 0.5 Å, In at 1.1 Å, Ru₂ at 2.3 Å (the cut goes through a plane of In₂, and leaves it partly filled, with In), which ranks 0.21 J/m² behind: electron barrier 0.20 eV, hole barrier 0.36 eV, dipole +0.90 eV and work of separation 2.11 J/m², with a bare ionisation energy of 4.45 eV for RuIn₃ and Co–In nearest across (its joined cell's furthest atom, of In, moved 3.12 Å; less sure, for states deep in a bare slab's gap and a rearranged joined cell)"], "bonding": "shortest distance across 2.43 Å (Ga–Ru, the film's atom first); contacts within 1.17 times their covalent radii and 0.7 Å of both atoms' shortest: Ga–Ru 5.6 per nm² at 2.43–2.99 Å, Co–Ru 5.6 per nm² at 2.56–3.09 Å, Co–In 12.7 per nm² at 2.60–3.05 Å, Ga–In 8.5 per nm² at 2.78–3.06 Å", "structure": {"cell_A": [[7.008, 0.0, 0.0], [0.0, 10.104, 0.0], [0.0, 0.0, 50.4]], "symbols": "In In In Ru Ru In In In In In In Ru Ru In In In In In In Ru Ru In In In In In In Ru Ru In In In In In In Ru Ru In In In In In In Ru Ru In In In In In In Ru Ru In In In In In In Ru Ru In In In In In In Ru Ru In In In In In In Ru Ru In In In Co Ga Co Ga Co Ga Co Ga Co Ga Co Ga Co Ga Co Ga Co Ga Co Ga Co Ga Co Ga Co Ga Co Ga Co Ga Co Ga Co Ga Co Ga Co Ga Co Ga Co Ga Co Ga Co Ga Co Ga Co Ga Co Ga Co Ga Co Ga Co Ga Co Ga Co Ga Co Ga Co Ga Co Ga Co Ga Co Ga", "substrate_atoms": 80, "positions_from_the_learned_potential_A": [[3.36, 6.28, 7.15], [5.73, 3.96, 7.53], [4.98, 9.2, 7.36], [5.85, 6.69, 7.85], [4.49, 1.64, 7.87], [2.54, 0.41, 8.99], [1.04, 5.58, 8.89], [3.23, 3.42, 9.27], [0.18, 8.45, 9.3], [4.6, 6.29, 10.04], [5.95, 1.22, 9.92], [1.1, 10.09, 11.17], [2.38, 5.04, 11.19], [1.07, 2.76, 11.54], [2.39, 7.81, 11.55], [3.52, 0.78, 11.97], [6.99, 5.8, 11.96], [5.93, 8.84, 12.33], [4.56, 3.78, 12.31], [5.92, 1.52, 12.73], [4.6, 6.58, 12.73], [2.42, 5.33, 13.92], [1.09, 0.28, 13.92], [3.5, 8.25, 14.47], [0.0, 3.2, 14.47], [4.59, 1.06, 15.01], [5.92, 6.11, 15.01], [1.09, 4.87, 16.21], [2.41, 9.92, 16.21], [1.09, 7.62, 16.58], [2.42, 2.57, 16.58], [3.5, 5.63, 16.99], [0.0, 0.58, 16.99], [5.92, 3.63, 17.4], [4.59, 8.68, 17.4], [5.92, 6.38, 17.78], [4.6, 1.33, 17.78], [2.42, 0.09, 18.97], [1.09, 5.14, 18.97], [3.5, 3.01, 19.52], [0.0, 8.06, 19.52], [4.59, 5.92, 20.06], [5.92, 0.87, 20.06], [1.09, 9.73, 21.25], [2.41, 4.68, 21.25], [1.09, 2.38, 21.63], [2.42, 7.43, 21.63], [3.5, 0.38, 22.04], [0.0, 5.44, 22.04], [5.92, 8.49, 22.45], [4.59, 3.44, 22.45], [5.92, 1.14, 22.83], [4.6, 6.19, 22.83], [2.42, 4.95, 24.02], [1.09, 10.0, 24.02], [3.5, 7.87, 24.56], [0.0, 2.81, 24.56], [4.59, 0.68, 25.11], [5.92, 5.73, 25.11], [1.09, 4.49, 26.3], [2.41, 9.54, 26.3], [1.04, 7.28, 26.7], [2.45, 2.21, 26.74], [3.5, 5.24, 27.11], [0.03, 0.2, 27.16], [5.98, 3.22, 27.46], [4.58, 8.3, 27.45], [5.87, 6.04, 27.85], [4.63, 0.93, 27.87], [2.49, 9.78, 29.04], [1.1, 4.87, 28.94], [4.0, 2.84, 29.64], [6.64, 7.73, 29.68], [4.7, 5.58, 30.53], [5.7, 0.39, 30.45], [1.04, 9.32, 31.18], [2.32, 4.34, 31.21], [1.87, 1.69, 31.13], [2.19, 6.99, 31.03], [6.68, 3.58, 31.15], [2.2, 4.51, 42.99], [2.2, 1.98, 43.25], [1.03, 2.82, 41.09], [3.37, 3.67, 41.12], [2.2, 4.51, 39.13], [2.2, 1.98, 39.15], [1.04, 2.82, 37.2], [3.37, 3.66, 37.18], [2.21, 4.5, 35.25], [2.21, 1.97, 35.23], [1.01, 2.86, 33.37], [3.44, 3.59, 33.23], [2.2, 9.56, 42.99], [2.2, 7.04, 43.25], [1.03, 7.88, 41.09], [3.37, 8.72, 41.12], [2.2, 9.56, 39.13], [2.2, 7.03, 39.15], [1.03, 7.87, 37.17], [3.38, 8.7, 37.17], [2.21, 9.52, 35.25], [2.22, 7.01, 35.17], [0.99, 7.82, 33.33], [3.34, 8.75, 33.02], [4.54, 2.83, 42.99], [4.54, 0.3, 43.25], [3.37, 1.14, 41.09], [5.71, 1.98, 41.12], [4.54, 2.82, 39.13], [4.54, 0.3, 39.15], [3.38, 1.13, 37.18], [5.69, 1.99, 37.19], [4.53, 2.81, 35.23], [4.55, 0.26, 35.18], [3.34, 1.07, 33.31], [5.65, 1.92, 33.19], [4.54, 7.88, 42.99], [4.54, 5.35, 43.25], [3.37, 6.19, 41.09], [5.71, 7.03, 41.12], [4.54, 7.88, 39.13], [4.54, 5.35, 39.15], [3.37, 6.2, 37.18], [5.7, 7.04, 37.15], [4.52, 7.87, 35.14], [4.53, 5.37, 35.21], [3.44, 6.16, 33.19], [5.72, 7.05, 33.03], [6.87, 1.14, 42.99], [6.87, 8.72, 43.25], [5.71, 9.56, 41.09], [1.03, 0.3, 41.12], [6.87, 1.14, 39.13], [6.87, 8.72, 39.15], [5.7, 9.55, 37.17], [1.04, 0.29, 37.18], [6.85, 1.17, 35.27], [6.84, 8.72, 35.19], [5.68, 9.53, 33.14], [0.95, 0.31, 33.36], [6.87, 6.19, 42.99], [6.87, 3.67, 43.25], [5.71, 4.51, 41.09], [1.03, 5.35, 41.12], [6.87, 6.19, 39.13], [6.87, 3.66, 39.15], [5.7, 4.52, 37.19], [1.03, 5.36, 37.17], [6.88, 6.19, 35.21], [6.86, 3.69, 35.24], [5.7, 4.54, 33.32], [1.02, 5.36, 33.17]], "relaxed_positions_A": [[3.36, 6.28, 7.15], [5.73, 3.96, 7.53], [4.98, 9.2, 7.36], [5.85, 6.69, 7.85], [4.49, 1.64, 7.87], [2.54, 0.41, 8.99], [1.04, 5.58, 8.89], [3.23, 3.42, 9.27], [0.18, 8.45, 9.3], [4.6, 6.29, 10.04], [5.95, 1.22, 9.92], [1.1, 10.09, 11.17], [2.38, 5.04, 11.19], [1.07, 2.76, 11.54], [2.39, 7.81, 11.55], [3.52, 0.78, 11.97], [6.99, 5.8, 11.96], [5.93, 8.84, 12.33], [4.56, 3.78, 12.31], [5.92, 1.52, 12.73], [4.6, 6.58, 12.73], [2.42, 5.33, 13.92], [1.09, 0.28, 13.92], [3.5, 8.25, 14.47], [0.0, 3.2, 14.47], [4.59, 1.06, 15.01], [5.92, 6.11, 15.01], [1.09, 4.87, 16.21], [2.41, 9.92, 16.21], [1.09, 7.62, 16.58], [2.42, 2.57, 16.58], [3.5, 5.63, 16.99], [0.0, 0.58, 16.99], [5.92, 3.63, 17.4], [4.59, 8.68, 17.4], [5.92, 6.38, 17.78], [4.6, 1.33, 17.78], [2.42, 0.09, 18.97], [1.09, 5.14, 18.97], [3.5, 3.01, 19.52], [0.0, 8.06, 19.52], [4.59, 5.92, 20.06], [5.92, 0.87, 20.06], [1.09, 9.73, 21.25], [2.41, 4.68, 21.25], [1.09, 2.38, 21.63], [2.42, 7.43, 21.63], [3.5, 0.38, 22.04], [0.0, 5.44, 22.04], [5.92, 8.49, 22.45], [4.59, 3.44, 22.45], [5.92, 1.14, 22.83], [4.6, 6.19, 22.83], [2.42, 4.95, 24.02], [1.09, 10.0, 24.02], [3.5, 7.87, 24.56], [0.0, 2.81, 24.56], [4.59, 0.68, 25.11], [5.92, 5.73, 25.11], [1.09, 4.49, 26.3], [2.41, 9.54, 26.3], [1.05, 7.26, 26.71], [2.44, 2.18, 26.75], [3.5, 5.24, 27.08], [0.02, 0.18, 27.17], [5.98, 3.2, 27.41], [4.57, 8.28, 27.44], [5.86, 5.98, 27.9], [4.62, 0.91, 27.89], [2.49, 9.75, 29.04], [1.11, 4.84, 28.95], [4.0, 2.89, 29.57], [6.63, 7.75, 29.67], [4.72, 5.56, 30.62], [5.74, 0.43, 30.42], [1.04, 9.29, 31.2], [2.31, 4.32, 31.23], [1.95, 1.66, 31.15], [2.17, 6.97, 31.03], [6.69, 3.5, 31.14], [2.21, 4.52, 43.03], [2.21, 2.0, 43.29], [1.04, 2.84, 41.13], [3.38, 3.68, 41.17], [2.21, 4.52, 39.18], [2.21, 1.99, 39.2], [1.04, 2.84, 37.23], [3.38, 3.68, 37.21], [2.23, 4.52, 35.26], [2.22, 1.98, 35.26], [1.03, 2.86, 33.38], [3.46, 3.59, 33.25], [2.21, 9.57, 43.03], [2.21, 7.05, 43.29], [1.04, 7.89, 41.13], [3.38, 8.73, 41.17], [2.21, 9.57, 39.18], [2.21, 7.05, 39.2], [1.04, 7.89, 37.2], [3.39, 8.71, 37.19], [2.21, 9.53, 35.26], [2.23, 7.02, 35.19], [1.01, 7.86, 33.33], [3.36, 8.76, 33.02], [4.55, 2.84, 43.03], [4.55, 0.31, 43.29], [3.38, 1.15, 41.13], [5.72, 1.99, 41.17], [4.55, 2.84, 39.18], [4.55, 0.31, 39.2], [3.39, 1.13, 37.21], [5.71, 2.0, 37.22], [4.55, 2.82, 35.25], [4.56, 0.27, 35.2], [3.33, 1.08, 33.34], [5.66, 1.91, 33.2], [4.55, 7.89, 43.03], [4.55, 5.36, 43.29], [3.38, 6.2, 41.13], [5.72, 7.05, 41.17], [4.55, 7.89, 39.18], [4.55, 5.36, 39.2], [3.38, 6.21, 37.21], [5.71, 7.05, 37.18], [4.53, 7.87, 35.16], [4.55, 5.38, 35.22], [3.43, 6.17, 33.22], [5.73, 7.05, 33.05], [6.88, 1.15, 43.03], [6.88, 8.73, 43.29], [5.72, 9.57, 41.13], [1.04, 0.31, 41.17], [6.88, 1.15, 39.18], [6.88, 8.73, 39.2], [5.71, 9.57, 37.21], [1.04, 0.3, 37.21], [6.87, 1.2, 35.29], [6.84, 8.73, 35.21], [5.69, 9.53, 33.19], [0.95, 0.33, 33.37], [6.88, 6.21, 43.03], [6.88, 3.68, 43.29], [5.72, 4.52, 41.13], [1.04, 5.36, 41.17], [6.88, 6.2, 39.18], [6.88, 3.68, 39.2], [5.71, 4.53, 37.22], [1.04, 5.37, 37.2], [6.9, 6.21, 35.23], [6.87, 3.7, 35.25], [5.7, 4.53, 33.32], [1.02, 5.36, 33.17]], "largest_force_eV_per_A": 0.036}, "notes_on_the_results": {"warnings": ["Alone, the slab of RuIn₃ has states deep in its gap, as a face that isn't fully reconstructed does. Its bare levels, the dipole and the work may therefore be far from a real surface's, and so may the line-up where the crystals hardly bond.", "The joined cell has rearranged, moving an atom of In in RuIn₃ by 1.9 Å, and another search could end elsewhere."]}, "run_times": ["structure search with the learned potential PET-MAD and D3 (152 atoms): 328 s on 16 vCPUs (AMD EPYC).", "r²SCAN+rVV10 potentials and edges of a bulk crystal in our DFT code (16 atoms): 7 s on 16 vCPUs (AMD EPYC).", "HSE06 band edges of a bulk crystal in our DFT code (16 atoms): 5 s on 60 vCPUs (AMD EPYC).", "r²SCAN+rVV10 relaxation of a slab in our DFT code, 7 runs (72 to 152 atoms): 70 to 594 s each on 16 vCPUs (AMD EPYC).", "r²SCAN+rVV10 single point of a slab in our DFT code, 3 runs (152 atoms): 627 to 771 s each on 60 vCPUs (Intel Xeon).", "r²SCAN+rVV10 single point of a slab in our DFT code, 4 runs (72 to 80 atoms): 45 to 301 s each on 16 vCPUs (AMD EPYC)."]}